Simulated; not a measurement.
{"series": "Local modes of v_W–H_i in bulk 2H-WSe₂, by charge", "what_changes": "the charge", "about": "These values are gathered from the members' own records, and the series may have further members that aren't given here. A pair of members is compared in the methods that have both. The methods disagree on it if two put it in opposite orders, each by more than any stated margin, and it's otherwise too close to tell if one is within that margin. Signs are counted likewise. A percentage is null where the mean size is within the margin. Agreement between methods doesn't show that they're right.", "quantities": [{"quantity": "the harmonic wavenumber of the highest local vibrational mode of the defect's light atoms and their neighbours, in cm⁻¹", "methods_and_checks": ["Plane-wave PAW DFT in VASP, by finite displacements, in cells of 64 to 224 sites. Each method relaxes the defect itself, on one fixed lattice. A mode counts as local only outside the host's phonon bands, so a defect with none may still vibrate faster than one whose mode lies in a gap between them. Another method's value is for the mode that is highest in r²SCAN, though it may not be that method's own highest. It's r²SCAN's value times their ratio, which may be from a smaller cell or fewer k-points. A small v is a vacancy. For modes of H, r²SCAN passed a check against 43 measured lines, mostly stretches, in Si, Ge, III–V and II–VI compounds and oxides. Taking the anharmonic fundamental where one is given, it was 3.3% off on average and 12% at worst, and its changes between defects in one host were 15% off, with the right sign in all 61 that were over 3%. Ten of those stretches have only a harmonic value, which was 5% too high on average. With the same anharmonic shifts, HSE06 was about 4% off (mostly too high), PBEsol 6% (mostly too low) and RPBE 3%."], "members": [{"member": "-2", "note": "In r²SCAN it lies 296% above the host's phonon bands. The light atom with the largest share is H (100%), which is nearest to W at 1.86 Å and W at 1.87 Å.", "r²SCAN": 1239.0, "HSE06": 1243.0, "PBEsol": 1198.0, "RPBE": 1230.0}, {"member": "-1", "note": "In r²SCAN it lies 310% above the host's phonon bands. The light atom with the largest share is H (100%), which is nearest to W at 1.85 Å and W at 1.86 Å. Its spin is undecided. It's sensitive to the cell's size.", "r²SCAN": 1284.0, "PBEsol": 1258.0, "RPBE": 1270.0}], "agreement": {"margin": 10.0, "all methods": {"on_each_member's_sign": {"agree": 2, "disagree": 0}, "on_each_pair's_order": {"agree": 1, "disagree": 0}}, "PBEsol against r²SCAN": {"on_each_member's_sign": {"agree": 2, "disagree": 0}, "on_each_pair's_order": {"agree": 1, "disagree": 0}, "mean_difference": -33.5, "mean_absolute_difference_as_percent_of_the_mean_size": 2.7, "mean_absolute_difference_in_changes_between_members_as_percent_of_their_mean_size": 33.3}, "RPBE against r²SCAN": {"on_each_member's_sign": {"agree": 2, "disagree": 0}, "on_each_pair's_order": {"agree": 1, "disagree": 0}, "mean_difference": -11.5, "mean_absolute_difference_as_percent_of_the_mean_size": 0.9, "mean_absolute_difference_in_changes_between_members_as_percent_of_their_mean_size": 11.1}}}]}